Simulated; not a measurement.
{"material": "amorphous As₄₈Ge₉Se₄₃", "family": "chalcogenide glasses", "design": {"Ge": 9, "As": 48, "Sb": 0, "Si": 0, "Ga": 0, "chalcogens": {"Se": 100}}, "nominal_atomic_percent": {"As": 48, "Ge": 9, "Se": 43.0}, "method": "One small cell of this glass, which a learned potential quenched from the melt. r²SCAN-D3 in the DFT code relaxed the atoms without spin, in a cell whose volume the potential had set, and HSE06 was run on the result. A gap lies between a cell's highest filled and lowest empty levels at Γ. The gap without tail states leaves about four orbitals per hundred atoms out of each band. The formation energy is from the elements' crystals, with no correction. The quench is many orders of magnitude faster than any real melt's, and the glass has no hydrogen or pores, so a deposited film may be denser or lighter. This composition may crystallise or unmix when it is really melted. In tests r²SCAN-D3 lowered the potential's resting cells by 20 to 75 meV/atom, so the potential's structures are approximate.", "check_against_measurements": "None of these values has been checked against measurements.", "atoms_in_the_cell": {"As": 38, "Ge": 7, "Se": 34}, "shows_crystalline_order": false, "formation_energy_ev_per_atom": -0.012, "r2scan_gap_ev": 1.256, "r2scan_gap_without_tail_states_ev": 1.714, "hse06_gap_ev": 1.688, "hse06_gap_without_tail_states_ev": 2.192, "relaxation": {"converged": true, "steps": 15, "energy_change_ev": -2.185, "largest_force_left_ev_per_angstrom": 0.032}, "structure_from_the_learned_potential": {"cubic_cell_side_angstrom": 13.286, "positions_angstrom": {"As": [[6.08, 9.288, 1.716], [8.263, 6.786, 11.456], [4.096, 10.559, 4.618], [12.048, 3.905, 4.851], [5.486, 0.939, 6.415], [7.443, 5.637, 0.247], [8.839, 11.159, 1.679], [9.243, 3.632, 2.639], [12.881, 7.456, 9.586], [5.984, 4.452, 4.868], [0.392, 1.766, 7.898], [7.211, 11.146, 11.834], [9.789, 9.117, 8.229], [4.471, 2.538, 4.791], [6.045, 7.853, 11.082], [10.653, 9.652, 2.477], [7.53, 1.987, 7.394], [0.107, 11.481, 1.846], [7.345, 11.23, 6.677], [10.418, 12.261, 0.078], [6.522, 11.16, 4.317], [11.423, 7.351, 7.542], [4.885, 5.205, 2.734], [2.409, 0.678, 10.757], [5.356, 6.263, 9.314], [11.568, 2.165, 6.613], [2.088, 11.444, 8.192], [4.569, 7.356, 3.889], [11.847, 10.235, 0.37], [1.841, 3.193, 6.448], [4.516, 6.088, 6.045], [8.009, 9.403, 0.156], [11.752, 10.613, 8.049], [11.876, 2.588, 2.723], [8.935, 13.247, 6.753], [5.518, 1.735, 2.651], [1.575, 1.28, 1.354], [1.904, 3.751, 1.052]], "Ge": [[2.119, 4.938, 9.02], [8.522, 3.103, 10.914], [5.234, 3.09, 10.933], [11.81, 4.155, 10.224], [3.678, 0.233, 2.143], [3.018, 9.926, 0.638], [6.549, 0.282, 4.296]], "Se": [[4.214, 1.284, 12.223], [12.844, 4.319, 1.328], [10.697, 2.51, 11.566], [6.792, 9.771, 9.871], [1.405, 9.499, 2.321], [0.852, 3.848, 10.721], [9.053, 9.648, 6.016], [10.767, 3.911, 8.05], [3.945, 10.358, 6.999], [0.918, 5.343, 7.011], [9.757, 4.656, 4.736], [0.611, 1.334, 3.531], [2.592, 4.582, 3.219], [2.983, 12.653, 4.269], [4.568, 11.758, 0.784], [11.846, 11.326, 3.701], [9.457, 11.76, 11.22], [8.21, 5.144, 9.689], [3.067, 7.03, 9.628], [3.604, 3.287, 8.155], [6.906, 7.785, 3.454], [6.146, 7.336, 7.297], [7.145, 1.43, 9.754], [3.814, 12.67, 9.323], [2.098, 10.12, 11.743], [7.108, 3.288, 12.886], [12.865, 9.02, 6.608], [1.009, 13.076, 6.701], [9.68, 5.458, 1.138], [1.178, 12.259, 12.058], [11.429, 6.341, 11.157], [8.895, 0.623, 4.443], [4.386, 7.97, 0.596], [12.369, 9.719, 10.201]]}}, "structure_relaxed_by_dft": {"cubic_cell_side_angstrom": 13.286, "positions_angstrom": {"As": [[6.047, 9.387, 1.875], [8.407, 6.842, 11.38], [4.061, 10.674, 4.41], [12.047, 3.874, 4.78], [5.709, 1.073, 6.52], [7.663, 5.626, 0.177], [8.52, 11.536, 1.514], [9.315, 4.185, 2.741], [12.882, 7.334, 9.097], [6.284, 4.589, 4.619], [0.311, 1.332, 7.768], [6.957, 11.122, 11.861], [9.554, 8.706, 8.352], [4.737, 2.748, 4.943], [6.068, 7.691, 11.221], [10.329, 10.246, 2.648], [7.863, 1.966, 7.308], [13.221, 11.685, 1.563], [7.199, 11.271, 6.893], [10.228, 12.329, 13.165], [6.554, 11.092, 4.515], [11.301, 7.409, 7.169], [4.7, 5.456, 2.82], [2.529, 0.524, 10.204], [5.401, 6.112, 9.445], [11.498, 2.121, 6.565], [1.979, 10.934, 8.088], [4.813, 7.514, 4.159], [11.513, 10.274, 0.433], [2.032, 2.253, 6.237], [4.934, 6.034, 6.098], [7.892, 9.505, 0.218], [11.261, 10.535, 8.336], [11.465, 2.81, 2.63], [9.014, 13.093, 6.81], [5.578, 1.758, 2.797], [1.392, 1.479, 2.041], [1.836, 3.835, 1.381]], "Ge": [[2.387, 4.584, 8.827], [8.783, 3.148, 10.908], [5.305, 3.072, 10.645], [12.15, 4.038, 10.159], [3.548, 0.414, 2.649], [2.89, 10.203, 0.832], [6.627, 0.227, 4.413]], "Se": [[4.207, 1.178, 11.767], [12.79, 4.4, 1.32], [10.981, 2.444, 11.484], [6.404, 9.706, 9.98], [1.228, 9.823, 2.435], [1.144, 3.586, 10.63], [8.699, 9.522, 6.24], [11.045, 3.986, 8.029], [3.248, 9.663, 6.452], [1.35, 4.555, 6.707], [9.89, 5.129, 4.841], [0.564, 1.647, 4.278], [2.433, 4.871, 3.465], [2.959, 12.756, 4.743], [4.353, 12.072, 1.098], [11.726, 12.093, 3.39], [9.2, 11.636, 11.094], [8.45, 5.141, 9.677], [3.082, 6.792, 9.408], [4.156, 3.073, 8.408], [7.051, 7.616, 3.192], [6.417, 7.213, 7.544], [7.361, 1.528, 9.707], [3.793, 12.269, 8.875], [2.183, 10.254, 11.84], [7.637, 3.262, 12.984], [12.357, 9.466, 6.466], [0.338, 12.374, 6.87], [9.826, 5.934, 1.157], [1.121, 12.322, 11.602], [11.768, 6.24, 10.943], [9.004, 0.504, 4.514], [4.21, 8.235, 0.76], [12.577, 9.514, 10.073]]}}, "run_times": ["a learned potential's quench at 0.5 K/ps in LAMMPS, 4 melts to a run, 4 runs (400 atoms): 7,047 to 7,108 s each on 4 vCPUs (AMD EPYC).", "a learned potential's quench of 6 small cells in LAMMPS (79 atoms): 321 s on 4 vCPUs (AMD EPYC).", "r²SCAN-D3 relaxation, 6 runs (79 atoms): 188 to 416 s each on 16 vCPUs (AMD EPYC, Intel Xeon).", "r²SCAN-D3 single point, 6 runs (79 atoms): 10 to 18 s each on 16 vCPUs (AMD EPYC, Intel Xeon).", "HSE06 single point, 6 runs (79 atoms): 25 to 93 s each on 16 vCPUs (AMD EPYC)."]}